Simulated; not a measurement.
{"property": "how strain changes a point defect's energies", "host": "zinc-blende GaP", "formula": "GaP", "defect": "Te on a site of P", "symbol": "Te_P", "method": "Plane-wave PAW DFT, in a supercell of 256 sites with one k-point away from Γ, Gaussian smearing of 0.01 eV and no symmetry, at 0 K and without vibrations, dispersion or spin–orbit coupling. Each charge starts from its own lowest site, structure and spin, which a search of many sites, rebonded shapes and random moves had found in r²SCAN and HSE06, without strain and with an older build. HSE06 relaxed the atoms to 0.005 eV/Å without strain, and to 0.01 at each strain of the series. DD-r²SCAN and r²SCAN each moved the atoms again, without strain. Each method has its own lattice and elastic constants, and its cutoff's middle is 390 eV in HSE06, 450 eV in DD-r²SCAN and 450 eV in r²SCAN. DD-r²SCAN is a dielectric-dependent global hybrid on r²SCAN, whose 10.7% of exact exchange is the inverse of r²SCAN's optical permittivity. G₀W₀ gives only the slope of the host's gap, on r²SCAN's orbitals and lattice and among 6×6×6 k-points. Each relaxed cell was searched for lower electronic states. A strained one starts from the unstrained structure and magnetic order, so another form may come lower under strain. Dipoles come from the stress less the perfect supercell's, averaged over the defect's own symmetry. Charged formation energies have Kumagai and Oba's correction, with r²SCAN's static permittivity and its slope in the strain. Their dipoles take the band edge's own slope, in place of the program's estimated offset.", "known_error": "Against measurements, and as a share of their mean size, HSE06 missed the volumes of 12 dopants in Si, Ge, GaAs and diamond by 20% on average, the pressure shifts of 16 levels in Si, Ge, GaAs and InP by 19%, and the traceless dipoles of 6 defects in Si and diamond by 26%, with every clear sign right. Most of those levels' shifts are largely the band's own. No other host was checked, and so no oxide or nitride.", "definitions": "Strain and stress are positive in tension. The conventional cell's a lies along x and its b in the plane of x and y, and tensors are listed as xx, yy, zz, yz, xz and xy. The elastic dipole is minus the formation energy's slope in the strain, with the atoms' chemical potentials fixed. The relaxation volume is that energy's slope in the pressure, where 1 Å³ is 6.24 meV/GPa. It's the crystal's change of volume at a fixed number of sites. An atom's listed neighbours are only its nearest, and may leave out bonds that are over about a tenth longer. A charged defect's values depend on where its electrons go, and have the Fermi level tied to the valence band's top unless they name the conduction band. Where a strain splits either edge, dipoles and slopes take its mean, while the series takes the highest valence state and the lowest conduction one. Under biaxial strain the crystal is a film on the named plane with a free face, and under uniaxial stress a bar along the named direction with free sides, both by linear elasticity.", "notes": [], "host_crystal": {"space_group": "F-43m", "a_b_c_Å": {"HSE06": [5.465, 5.465, 5.465], "DD-r²SCAN": [5.444, 5.444, 5.444], "r²SCAN": [5.452, 5.452, 5.452]}, "volume_per_atom_Å3": {"HSE06": 20.4, "DD-r²SCAN": 20.17, "r²SCAN": 20.26}, "bulk_modulus_GPa": {"HSE06": 88, "DD-r²SCAN": 91, "r²SCAN": 88}, "elastic_constants_in_HSE06_GPa": {"C11": 142, "C12": 61, "C44": 72}, "band_gap_eV": {"HSE06": 2.27, "DD-r²SCAN": 2.35, "r²SCAN": 1.85}, "gap_under_pressure_meV_per_GPa": {"HSE06": -20.1, "DD-r²SCAN": -17.8, "r²SCAN": -19.1, "G₀W₀": -13.3}, "dipole_to_add_per_unit_charge_for_the_conduction_band_in_HSE06_eV": [-1.8, -1.8, -1.8, 0.0, 0.0, 0.0]}, "states": [{"charge": 1, "net_spin_μB": 0, "structure_in_HSE06": {"point_group_within_0.04_Å": "-43m", "in_words": "One Te has 4 Ga at 2.65 Å, and lies on a site of P, which in the perfect crystal has 4 neighbours at a mean 2.37 Å.", "nearest_atoms_Å": ["Te 0.00 0.00 0.00", "Ga -1.53 1.53 -1.53", "Ga -1.53 -1.53 1.53", "Ga 1.53 -1.53 -1.53", "Ga 1.53 1.53 1.53"]}, "Bader_charges_and_volumes_in_HSE06": "Te -0.61 e and 34.9 Å³; the perfect host's Ga +0.97 e and 14.6 Å³; the perfect host's P -0.97 e and 26.2 Å³", "elastic_dipole_eV": {"HSE06": [8.9, 8.9, 8.9, 0.0, 0.0, 0.0], "DD-r²SCAN": [9.2, 9.2, 9.2, 0.0, 0.0, 0.0], "r²SCAN": [9.1, 9.1, 9.1, 0.0, 0.0, 0.0]}, "relaxation_volume_Å3": {"HSE06": 16.3, "DD-r²SCAN": 16.2, "r²SCAN": 16.6}, "relaxation_volume_with_the_Fermi_level_at_the_conduction_band_Å3": {"HSE06": 13.0, "DD-r²SCAN": 13.3, "r²SCAN": 13.6}, "slopes_of_the_formation_energy": {"meV_per_%_of_biaxial_strain": {"(0 0 1)": {"HSE06": -102, "DD-r²SCAN": -105, "r²SCAN": -105}}, "meV_per_%_of_strain_under_uniaxial_stress": {"[1 1 0]": {"HSE06": -50, "DD-r²SCAN": -51, "r²SCAN": -51}}}}], "agreement_of_the_methods": "Each of the defect's volumes and slopes has 3 methods. Of the 4 that aren't close to zero, they agree on every sign, and their range is a median 3% of the largest size.", "series_in_HSE06": {"hydrostatic_pressure": {"volume_change_%": [-1.5, 0.0, 1.5], "pressure_GPa": [1.36, 0.0, -1.27], "band_gap_eV": [2.246, 2.271, 2.295], "charge_+1": {"change_in_formation_energy_meV": [135, 0, -131], "the_same_at_the_conduction_band_meV": [110, 0, -107], "mean_distance_from_Te_to_its_4_nearest_Ga_Å": [2.634, 2.647, 2.66]}}, "biaxial_strain_on_(0 0 1)": {"strain_%": [-2.0, -1.0, 0.0, 1.0, 2.0], "stress_GPa": [-3.21, -1.55, 0.0, 1.46, 2.82], "volume_change_per_unit_strain": 1.14, "band_gap_eV": [2.046, 2.16, 2.271, 2.114, 1.959], "rise_of_the_valence_top_beyond_its_mean_slope_meV": [81, 38, 0, 71, 139], "what_spin–orbit_coupling_would_add_to_that_rise_meV": [0, 0, 0, -18, -24], "charge_+1": {"change_in_formation_energy_meV": [285, 140, 0, -30, -64], "the_same_at_the_conduction_band_meV": [60, 29, 0, -187, -376], "mean_distance_from_Te_to_its_4_nearest_Ga_Å": [2.627, 2.637, 2.647, 2.657, 2.668]}}, "uniaxial_stress_along_[1 1 0]": {"strain_%": [-1.0, 0.0, 1.0], "stress_GPa": [-1.5, 0.0, 1.44], "volume_change_per_unit_strain": 0.56, "band_gap_eV": [2.175, 2.271, 2.183], "rise_of_the_valence_top_beyond_its_mean_slope_meV": [60, 0, 34], "what_spin–orbit_coupling_would_add_to_that_rise_meV": [-17, 0, -6], "charge_+1": {"change_in_formation_energy_meV": [110, 0, -16], "the_same_at_the_conduction_band_meV": [14, 0, -104], "mean_distance_from_Te_to_its_4_nearest_Ga_Å": [2.642, 2.647, 2.652]}}}, "run_times": ["HSE06 relaxation and search for lower states of the perfect supercell, in the DFT code (256 atoms): 56 s on one H200.", "HSE06 relaxation and search for lower states, in the DFT code (256 atoms): 66 s on one H100.", "HSE06 relaxations and searches for lower states under strain of the perfect supercell, in the DFT code, 2 runs (256 atoms): 99 to 100 s each on one H200.", "HSE06 relaxations and searches for lower states under strain of the perfect supercell, in the DFT code (256 atoms): 179 s on one H100.", "HSE06 relaxations and searches for lower states under strain, in the DFT code (256 atoms): 475 s on one H100.", "DD-r²SCAN relaxation and search for lower states of the perfect supercell, in the DFT code (256 atoms): 72 s on one H100.", "DD-r²SCAN relaxation and search for lower states, in the DFT code (256 atoms): 86 s on one H100.", "r²SCAN relaxation and search for lower states of the perfect supercell, in the DFT code (256 atoms): 176 s on 32 vCPUs (AMD EPYC).", "r²SCAN relaxation and search for lower states, in the DFT code (256 atoms): 294 s on 32 vCPUs (AMD EPYC 9755)."]}